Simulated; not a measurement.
{"material": "Pa-3 SrN₂O₆(111) on P6₃/mmc MoTe₂(0001)", "family": "junctions of semiconductors and insulators", "design": {"substrate": "MoTe2", "film": "SrN2O6", "fit": 1}, "method": "One abrupt interface between two stoichiometric slabs in vacuum, at 0 K, with the film strained to the substrate. Indices are on the axes of each space group's standard setting. Each crystal was relaxed beforehand in r²SCAN+rVV10 in VASP. The learned potential PET-MAD ranked its faces and endings, and with D3 chose the arrangement, and but for magnetic metals and some other magnets set the film's thinning and inner displacements and each slab's far face, which DFT holds as they are. r²SCAN+rVV10 in our DFT code (PAW, 480 eV, dipole correction) relaxed up to 6 Å on each side of the interface, and the same atoms of each slab alone, for up to three pairs of endings. The values are those of the pair with the highest work of separation less the cost of its two cuts, which is the potential's less what the bare slabs gain in DFT. Band edges are those of the unstrained bulk crystals in HSE06, plus any spin–orbit shift from r²SCAN in VASP, lined up by the atoms' potentials in each slab's middle, and followed to the interface along any field there.", "check_against_measurements": {"summary": "The valence offsets were compared with published measurements on 103 pairs, whatever face was measured, and the conduction offsets on 40, many of them derived from measured gaps. They were 0.91 and 0.93 eV off (root mean square). Half of the valence offsets were within 0.38 eV, but 19 missed by over 1 eV, and the worst by 3.9 eV. Sorted afterwards, those with a face that is said to be made neutral by a partly filled plane, or with a warning of a field, did no better than predicting no change, and those with a gap of over 6 eV were about 1.2 eV off. The work and the dipole are unchecked. About a fifth of the library was added after this comparison: most of its magnets, ordered alloys and semimetals, every crystal of over 24 atoms, and those with Pr, Nd or a noble gas.", "properties": {"valence offset": {"bar": "missed, with a mean error in a change of 0.92 eV, against a bar of 0.35 and 1.76 for predicting no change", "least_change_taken_as_resolved": "0.95 eV"}, "conduction offset": {"bar": "missed, with a mean error in a change of 0.70 eV, against a bar of 0.35 and 1.42 for predicting no change", "least_change_taken_as_resolved": "0.95 eV"}}}, "warnings": ["Only those faces of SrN₂O₆ that have small cells were tried, so it may have one of lower energy.", "Nothing tests how far the two crystals would react in time, or whether this interface could be grown. Other faces, endings or oxygen contents can give very different values."], "caution": "Some of these results are doubtful; see the notes after them.", "substrate": {"formula": "MoTe2", "space_group": "P6_3/mmc", "lattice_lengths_A": [3.546, 3.546, 14.239], "face": "(0001)", "cells_in_the_ending": 1, "outer_planes_before_relaxing": "Te, Mo at 1.8 Å", "on_the_relaxed_bare_face": "each element's outermost atom lies at a depth of 0.0 Å for Te and 1.8 Å for Mo", "hse06_gap_eV": 1.21, "r2scan_rvv10_gap_without_spin_orbit_coupling_eV": 0.9, "spin_orbit_coupling_included": true, "bare_ionisation_energy_eV": 5.14, "bare_electron_affinity_eV": 3.93}, "film": {"formula": "SrN2O6", "space_group": "Pa-3", "lattice_lengths_A": [7.684, 7.684, 7.684], "face": "(111)", "cells_in_the_ending": 1, "outer_planes_before_relaxing": "O₆, N₃ at 0.6 Å, NO₆ at 1.9 Å, Sr₄NO₃ at 2.2 Å", "on_the_relaxed_bare_face": "each element's outermost atom lies at a depth of 0.0 Å for O, 0.6 Å for N and 2.0 Å for Sr", "note": "The lattice lengths are the unstrained crystal's, and the bare levels the strained film's.", "hse06_gap_eV": 5.78, "r2scan_rvv10_gap_without_spin_orbit_coupling_eV": 4.31, "spin_orbit_coupling_included": true, "bare_ionisation_energy_eV": 9.85, "bare_electron_affinity_eV": 4.07}, "fit": "1 cell of SrN₂O₆(111) on 9 of MoTe₂(0001), with [01-1] along [11-20], in 98.0 Å² and 288 atoms; the film is strained by −2.1% and −2.1% in the plane and +3.4% along its normal", "values": {"valence_offset_eV": -4.67, "conduction_offset_eV": -0.1, "work_of_separation_J_per_m2": 0.2, "shortest_distance_across_A": 3.33, "interface_dipole_eV": 0.04, "alignment": "between types I and II, as the two conduction edges are nearly level"}, "standard_errors": {}, "definitions": {"valence_offset_eV": "The film's valence edge less the substrate's.", "conduction_offset_eV": "The film's conduction edge less the substrate's.", "work_of_separation_J_per_m2": "The energy to part the interface into two relaxed slabs, with the film still strained.", "shortest_distance_across_A": "The shortest distance between an atom of the substrate and one of the film.", "interface_dipole_eV": "How far joining raises the film's levels against the substrate's, from where a common vacuum level puts them."}, "search": ["the learned potential PET-MAD, with D3's dispersion, relaxed 32 placings, and has a work of separation of 0.32 J/m² for this one", "MoTe₂ ends, before relaxing and in one cell of its face, in Te, Mo at 1.8 Å", "SrN₂O₆ ends, before relaxing and in one cell of its face, in O₆, N₃ at 0.6 Å, NO₆ at 1.9 Å, Sr₄NO₃ at 2.2 Å"], "other_endings": [], "bonding": "shortest distance across 3.33 Å (O–Te, the film's atom first); contacts within 1.17 times their covalent radii and 0.7 Å of both atoms' shortest: none", "structure": {"cell_A": [[10.637, 0.0, 0.0], [-5.319, 9.212, 0.0], [0.0, 0.0, 64.0]], "symbols": "Te Mo Te Te Mo Te Te Mo Te Te Mo Te Te Mo Te Te Mo Te Te Mo Te Te Mo Te Te Mo Te Te Mo Te Te Mo Te Te Mo Te Te Mo Te Te Mo Te Te Mo Te Te Mo Te Te Mo Te Te Mo Te Te Mo Te Te Mo Te Te Mo Te Te Mo Te Te Mo Te Te Mo Te Te Mo Te Te Mo Te Te Mo Te Te Mo Te Te Mo Te Te Mo Te Te Mo Te Te Mo Te Te Mo Te Te Mo Te Te Mo Te Te Mo Te O O O O O O N N N O O O N O O O Sr Sr Sr Sr O O O N O O O N N N O O O O O O O O O O O O N N N O O O N O O O Sr Sr Sr Sr O O O N O O O N N N O O O O O O O O O O O O N N N O O O N O O O Sr Sr Sr Sr O O O N O O O N N N O O O O O O O O O O O O N N N O O O N O O O Sr Sr Sr Sr O O O N O O O N N N O O O O O O O O O O O O N N N O O O N O O O Sr Sr Sr Sr O O O N O O O N N N O O O O O O", "substrate_atoms": 108, "positions_from_the_learned_potential_A": [[1.77, 1.02, 6.89], [-0.01, 2.05, 8.68], [1.77, 1.02, 10.48], [0.0, 2.05, 13.95], [1.77, 1.02, 15.75], [0.0, 2.05, 17.54], [1.77, 1.02, 21.07], [0.0, 2.05, 22.87], [1.77, 1.02, 24.66], [-0.03, 2.02, 28.15], [1.75, 1.0, 29.94], [-0.03, 2.01, 31.74], [-0.0, 4.09, 6.89], [-1.78, 5.12, 8.68], [-0.01, 4.09, 10.48], [-1.77, 5.12, 13.95], [0.0, 4.09, 15.75], [-1.77, 5.12, 17.54], [0.0, 4.09, 21.07], [-1.77, 5.12, 22.87], [0.0, 4.09, 24.66], [-1.8, 5.09, 28.15], [-0.03, 4.07, 29.95], [-1.8, 5.09, 31.74], [-1.78, 7.17, 6.89], [-3.55, 8.19, 8.68], [-1.78, 7.16, 10.48], [-3.55, 8.19, 13.95], [-1.77, 7.17, 15.75], [-3.55, 8.19, 17.54], [-1.77, 7.17, 21.07], [-3.55, 8.19, 22.87], [-1.77, 7.17, 24.66], [-3.57, 8.16, 28.15], [-1.8, 7.14, 29.94], [-3.56, 8.16, 31.74], [5.31, 1.02, 6.89], [3.54, 2.05, 8.68], [5.31, 1.02, 10.48], [3.55, 2.05, 13.95], [5.32, 1.02, 15.75], [3.55, 2.05, 17.54], [5.32, 1.02, 21.07], [3.55, 2.05, 22.87], [5.32, 1.02, 24.66], [3.52, 2.02, 28.15], [5.29, 1.0, 29.95], [3.51, 2.03, 31.74], [3.54, 4.09, 6.89], [1.77, 5.12, 8.68], [3.54, 4.09, 10.48], [1.77, 5.12, 13.95], [3.55, 4.09, 15.75], [1.77, 5.12, 17.54], [3.55, 4.09, 21.07], [1.77, 5.12, 22.87], [3.55, 4.09, 24.66], [1.74, 5.09, 28.15], [3.52, 4.07, 29.94], [1.75, 5.09, 31.74], [1.77, 7.17, 6.89], [-0.01, 8.19, 8.68], [1.77, 7.16, 10.48], [0.0, 8.19, 13.95], [1.77, 7.17, 15.75], [0.0, 8.19, 17.54], [1.77, 7.17, 21.07], [0.0, 8.19, 22.87], [1.77, 7.17, 24.66], [-0.02, 8.16, 28.15], [1.75, 7.14, 29.95], [-0.03, 8.16, 31.74], [8.86, 1.02, 6.89], [7.08, 2.05, 8.68], [8.86, 1.02, 10.48], [7.09, 2.05, 13.95], [8.86, 1.02, 15.75], [7.09, 2.05, 17.54], [8.86, 1.02, 21.07], [7.09, 2.05, 22.87], [8.86, 1.02, 24.66], [7.06, 2.02, 28.15], [8.84, 0.99, 29.94], [7.07, 2.02, 31.74], [7.09, 4.09, 6.89], [5.31, 5.12, 8.68], [7.09, 4.09, 10.48], [5.32, 5.12, 13.95], [7.09, 4.09, 15.75], [5.32, 5.12, 17.54], [7.09, 4.09, 21.07], [5.32, 5.12, 22.87], [7.09, 4.09, 24.66], [5.3, 5.09, 28.15], [7.06, 4.07, 29.95], [5.29, 5.09, 31.74], [5.31, 7.17, 6.89], [3.54, 8.19, 8.68], [5.31, 7.16, 10.48], [3.55, 8.19, 13.95], [5.32, 7.17, 15.75], [3.55, 8.19, 17.54], [5.32, 7.17, 21.07], [3.55, 8.19, 22.87], [5.32, 7.17, 24.66], [3.52, 8.16, 28.15], [5.29, 7.14, 29.95], [3.52, 8.16, 31.74], [3.55, 3.56, 56.93], [9.02, 1.23, 56.94], [-2.27, 7.13, 56.94], [2.67, 8.54, 57.1], [-0.1, 7.18, 57.1], [2.43, 5.42, 57.11], [8.45, 0.24, 56.43], [-1.13, 7.13, 56.43], [2.99, 4.56, 56.44], [-1.03, 7.06, 55.16], [3.02, 4.7, 55.16], [8.35, 0.19, 55.16], [7.0, 3.98, 55.2], [6.9, 2.74, 55.19], [-2.52, 4.52, 55.18], [5.96, 4.68, 55.2], [1.68, 7.05, 55.07], [4.3, 2.54, 54.71], [-1.05, 2.37, 54.71], [-3.54, 7.03, 54.71], [1.6, 2.16, 54.99], [0.64, 0.22, 55.04], [2.79, 0.35, 55.01], [1.68, 0.91, 55.02], [4.46, 7.04, 54.49], [5.62, 0.24, 54.5], [0.28, 4.65, 54.51], [0.67, 4.53, 53.32], [4.37, 7.44, 53.31], [0.0, 9.19, 53.32], [1.34, 5.43, 52.79], [3.27, 7.57, 52.77], [0.45, 8.17, 52.77], [4.58, 0.77, 52.67], [0.37, 3.5, 52.67], [5.43, 7.71, 52.67], [9.36, 1.01, 52.5], [-2.25, 7.52, 52.48], [3.25, 3.42, 52.49], [7.41, 5.59, 52.39], [5.41, 3.54, 52.4], [8.18, 2.83, 52.4], [-2.6, 6.51, 51.83], [4.29, 3.61, 51.84], [8.67, 1.83, 51.84], [4.22, 3.89, 50.62], [8.48, 1.63, 50.62], [-2.33, 6.43, 50.62], [1.68, 0.92, 50.5], [-3.51, 8.89, 50.48], [2.69, 1.65, 50.48], [0.54, 1.42, 50.49], [7.0, 3.98, 50.3], [4.34, 8.59, 50.3], [-0.98, 8.59, 50.31], [1.68, 3.98, 50.3], [1.55, 8.3, 50.11], [0.68, 6.32, 50.13], [2.81, 6.55, 50.12], [1.68, 7.06, 50.11], [-0.86, 4.08, 49.97], [5.53, 6.34, 49.99], [5.68, 1.53, 49.99], [5.87, 1.55, 48.74], [-0.97, 4.24, 48.73], [5.46, 6.18, 48.74], [6.17, 2.61, 48.17], [-2.03, 3.93, 48.16], [6.25, 5.41, 48.15], [4.59, 6.77, 48.07], [5.79, 0.51, 48.06], [-0.02, 4.68, 48.07], [-1.22, 7.35, 47.95], [2.89, 4.39, 47.96], [8.7, 0.22, 47.96], [2.53, 2.29, 47.86], [0.08, 0.97, 47.87], [-2.89, 8.72, 47.87], [2.81, 3.35, 47.28], [9.64, 0.67, 47.29], [-2.09, 7.95, 47.29], [9.54, 0.82, 46.03], [-2.16, 7.77, 46.04], [2.99, 3.36, 46.03], [1.68, 7.06, 45.91], [1.81, 5.82, 45.89], [2.69, 7.79, 45.9], [0.54, 7.56, 45.9], [1.68, 0.91, 45.72], [-0.98, 5.52, 45.72], [4.34, 5.52, 45.72], [7.0, 0.91, 45.71], [6.87, 5.23, 45.53], [6.0, 3.25, 45.55], [8.13, 3.48, 45.53], [7.0, 3.99, 45.52], [4.46, 1.01, 45.39], [0.21, 3.27, 45.41], [5.68, 7.67, 45.4], [5.87, 7.69, 44.15], [4.35, 1.17, 44.14], [0.14, 3.11, 44.15], [-4.47, 8.75, 43.58], [3.29, 0.86, 43.57], [0.93, 2.33, 43.57], [-0.73, 3.7, 43.48], [5.79, 6.65, 43.48], [5.3, 1.61, 43.48], [4.1, 4.28, 43.37], [8.21, 1.32, 43.37], [-1.94, 6.36, 43.37], [2.53, 8.43, 43.28], [0.08, 7.11, 43.28], [2.43, 5.65, 43.28], [8.12, 0.28, 42.7], [-0.99, 6.81, 42.7], [3.23, 4.88, 42.7], [-1.1, 6.96, 41.45], [3.16, 4.7, 41.45], [8.31, 0.29, 41.45], [7.0, 3.99, 41.33], [7.13, 2.75, 41.3], [-2.63, 4.72, 41.31], [5.86, 4.49, 41.32], [1.68, 7.05, 41.13], [4.34, 2.45, 41.13], [-0.98, 2.44, 41.14], [-3.64, 7.05, 41.13], [1.55, 2.16, 40.94], [0.68, 0.18, 40.96], [2.81, 0.41, 40.95], [1.68, 0.92, 40.94], [4.46, 7.15, 40.8], [5.53, 0.2, 40.82], [0.36, 4.6, 40.82], [0.6, 4.54, 39.6], [4.41, 7.38, 39.58], [5.37, 0.05, 39.6], [1.18, 5.48, 39.01], [3.29, 7.44, 38.99], [0.58, 8.29, 39.0], [4.69, 0.88, 38.95], [0.25, 3.54, 38.93], [5.46, 7.58, 38.94], [9.47, 1.02, 38.75], [-2.27, 7.63, 38.77], [3.21, 3.36, 38.76], [-3.15, 5.64, 38.71], [5.36, 3.58, 38.69], [8.2, 2.78, 38.7], [-2.52, 6.56, 38.15], [4.26, 3.68, 38.15], [8.68, 1.78, 38.13], [4.17, 4.09, 36.97], [8.37, 1.51, 36.95], [-2.12, 6.42, 36.97], [1.69, 0.94, 36.33], [-3.5, 8.91, 36.35], [2.71, 1.67, 36.35], [0.55, 1.46, 36.32], [7.02, 4.01, 36.59], [4.38, 8.47, 36.74], [-0.85, 8.72, 36.75], [1.56, 4.07, 36.75], [1.82, 8.34, 35.93], [0.55, 6.58, 35.96], [2.71, 6.36, 35.95], [1.7, 7.09, 35.93], [-0.97, 3.99, 36.3], [5.72, 6.32, 36.29], [5.66, 1.74, 36.3], [5.36, 1.84, 35.08], [-0.91, 3.71, 35.07], [5.98, 6.54, 35.07], [5.57, 2.91, 34.49], [-1.93, 3.37, 34.48], [6.81, 5.84, 34.49], [5.37, 7.47, 34.49], [4.85, 0.86, 34.51], [0.21, 3.78, 34.5]], "relaxed_positions_A": [[1.77, 1.02, 6.89], [-0.01, 2.05, 8.68], [1.77, 1.02, 10.48], [0.0, 2.05, 13.95], [1.77, 1.02, 15.75], [0.0, 2.05, 17.54], [1.77, 1.02, 21.07], [0.0, 2.05, 22.87], [1.77, 1.02, 24.66], [-0.02, 2.03, 28.12], [1.76, 1.0, 29.9], [-0.01, 2.0, 31.71], [-0.0, 4.09, 6.89], [-1.78, 5.12, 8.68], [-0.01, 4.09, 10.48], [-1.77, 5.12, 13.95], [0.0, 4.09, 15.75], [-1.77, 5.12, 17.54], [0.0, 4.09, 21.07], [-1.77, 5.12, 22.87], [0.0, 4.09, 24.66], [-1.79, 5.09, 28.14], [-0.02, 4.06, 29.93], [-1.78, 5.1, 31.72], [-1.78, 7.17, 6.89], [-3.55, 8.19, 8.68], [-1.78, 7.16, 10.48], [-3.55, 8.19, 13.95], [-1.77, 7.17, 15.75], [-3.55, 8.19, 17.54], [-1.77, 7.17, 21.07], [-3.55, 8.19, 22.87], [-1.77, 7.17, 24.66], [-3.56, 8.16, 28.12], [-1.78, 7.14, 29.92], [-3.55, 8.18, 31.71], [5.31, 1.02, 6.89], [3.54, 2.05, 8.68], [5.31, 1.02, 10.48], [3.55, 2.05, 13.95], [5.32, 1.02, 15.75], [3.55, 2.05, 17.54], [5.32, 1.02, 21.07], [3.55, 2.05, 22.87], [5.32, 1.02, 24.66], [3.53, 2.03, 28.12], [5.3, 1.0, 29.93], [3.51, 2.03, 31.7], [3.54, 4.09, 6.89], [1.77, 5.12, 8.68], [3.54, 4.09, 10.48], [1.77, 5.12, 13.95], [3.55, 4.09, 15.75], [1.77, 5.12, 17.54], [3.55, 4.09, 21.07], [1.77, 5.12, 22.87], [3.55, 4.09, 24.66], [1.75, 5.1, 28.13], [3.52, 4.07, 29.92], [1.76, 5.09, 31.72], [1.77, 7.17, 6.89], [-0.01, 8.19, 8.68], [1.77, 7.16, 10.48], [0.0, 8.19, 13.95], [1.77, 7.17, 15.75], [0.0, 8.19, 17.54], [1.77, 7.17, 21.07], [0.0, 8.19, 22.87], [1.77, 7.17, 24.66], [-0.01, 8.17, 28.13], [1.76, 7.14, 29.93], [-0.02, 8.16, 31.72], [8.86, 1.02, 6.89], [7.08, 2.05, 8.68], [8.86, 1.02, 10.48], [7.09, 2.05, 13.95], [8.86, 1.02, 15.75], [7.09, 2.05, 17.54], [8.86, 1.02, 21.07], [7.09, 2.05, 22.87], [8.86, 1.02, 24.66], [7.07, 2.03, 28.14], [8.85, 0.99, 29.92], [7.08, 2.01, 31.72], [7.09, 4.09, 6.89], [5.31, 5.12, 8.68], [7.09, 4.09, 10.48], [5.32, 5.12, 13.95], [7.09, 4.09, 15.75], [5.32, 5.12, 17.54], [7.09, 4.09, 21.07], [5.32, 5.12, 22.87], [7.09, 4.09, 24.66], [5.31, 5.1, 28.14], [7.08, 4.07, 29.94], [5.29, 5.09, 31.72], [5.31, 7.17, 6.89], [3.54, 8.19, 8.68], [5.31, 7.16, 10.48], [3.55, 8.19, 13.95], [5.32, 7.17, 15.75], [3.55, 8.19, 17.54], [5.32, 7.17, 21.07], [3.55, 8.19, 22.87], [5.32, 7.17, 24.66], [3.53, 8.16, 28.13], [5.31, 7.14, 29.93], [3.53, 8.17, 31.72], [3.56, 3.57, 56.89], [9.03, 1.24, 56.89], [-2.26, 7.14, 56.89], [2.68, 8.55, 57.06], [-0.09, 7.19, 57.05], [2.44, 5.43, 57.06], [8.46, 0.25, 56.38], [-1.12, 7.14, 56.39], [3.0, 4.57, 56.39], [-1.02, 7.07, 55.11], [3.03, 4.71, 55.12], [8.36, 0.2, 55.11], [7.01, 4.0, 55.15], [6.91, 2.75, 55.14], [-2.5, 4.53, 55.13], [5.98, 4.69, 55.16], [1.7, 7.06, 55.02], [4.31, 2.55, 54.66], [-1.04, 2.38, 54.67], [-3.53, 7.04, 54.66], [1.62, 2.17, 54.94], [0.65, 0.23, 54.99], [2.81, 0.36, 54.97], [1.69, 0.92, 54.98], [4.47, 7.05, 54.45], [5.63, 0.25, 54.46], [0.29, 4.66, 54.46], [0.68, 4.54, 53.28], [4.38, 7.45, 53.27], [0.02, 9.2, 53.28], [1.35, 5.44, 52.74], [3.28, 7.58, 52.72], [0.46, 8.18, 52.72], [4.59, 0.78, 52.62], [0.38, 3.51, 52.62], [5.44, 7.72, 52.63], [9.37, 1.02, 52.45], [-2.24, 7.53, 52.43], [3.26, 3.43, 52.44], [7.42, 5.6, 52.35], [5.42, 3.55, 52.36], [8.2, 2.84, 52.36], [-2.59, 6.52, 51.79], [4.3, 3.62, 51.79], [8.68, 1.84, 51.79], [4.23, 3.9, 50.57], [8.49, 1.64, 50.58], [-2.32, 6.44, 50.57], [1.69, 0.93, 50.45], [-3.5, 8.9, 50.43], [2.7, 1.66, 50.44], [0.55, 1.43, 50.44], [7.01, 3.99, 50.26], [4.35, 8.6, 50.26], [-0.97, 8.6, 50.26], [1.69, 3.99, 50.26], [1.56, 8.31, 50.07], [0.69, 6.33, 50.09], [2.83, 6.56, 50.07], [1.69, 7.07, 50.06], [-0.85, 4.09, 49.93], [5.54, 6.35, 49.95], [5.69, 1.54, 49.94], [5.88, 1.56, 48.69], [-0.96, 4.25, 48.68], [5.47, 6.19, 48.69], [6.18, 2.62, 48.12], [-2.02, 3.94, 48.11], [6.26, 5.42, 48.11], [4.6, 6.78, 48.02], [5.8, 0.52, 48.02], [-0.01, 4.69, 48.02], [-1.21, 7.36, 47.91], [2.9, 4.4, 47.91], [8.71, 0.23, 47.91], [2.54, 2.3, 47.82], [0.09, 0.98, 47.83], [-2.88, 8.73, 47.82], [2.82, 3.36, 47.24], [9.66, 0.68, 47.24], [-2.07, 7.96, 47.24], [9.55, 0.83, 45.99], [-2.15, 7.78, 45.99], [3.0, 3.37, 45.99], [1.69, 7.07, 45.87], [1.82, 5.83, 45.84], [2.7, 7.8, 45.85], [0.55, 7.57, 45.86], [1.69, 0.92, 45.67], [-0.97, 5.53, 45.67], [4.35, 5.53, 45.68], [7.01, 0.92, 45.67], [6.88, 5.24, 45.48], [6.01, 3.26, 45.5], [8.14, 3.49, 45.49], [7.01, 4.0, 45.48], [4.47, 1.02, 45.34], [0.22, 3.28, 45.36], [5.69, 7.68, 45.36], [5.88, 7.7, 44.1], [4.36, 1.18, 44.1], [0.15, 3.12, 44.1], [-4.46, 8.76, 43.54], [3.3, 0.87, 43.52], [0.94, 2.34, 43.52], [-0.72, 3.71, 43.44], [5.8, 6.66, 43.43], [5.31, 1.62, 43.44], [4.11, 4.29, 43.32], [8.22, 1.33, 43.32], [-1.93, 6.37, 43.33], [2.54, 8.44, 43.23], [0.09, 7.12, 43.24], [2.44, 5.66, 43.24], [8.14, 0.29, 42.65], [-0.98, 6.82, 42.66], [3.24, 4.89, 42.66], [-1.09, 6.97, 41.4], [3.17, 4.71, 41.4], [8.32, 0.3, 41.4], [7.01, 4.0, 41.28], [7.14, 2.76, 41.26], [-2.62, 4.73, 41.27], [5.87, 4.5, 41.27], [1.69, 7.06, 41.09], [4.35, 2.46, 41.08], [-0.97, 2.46, 41.09], [-3.63, 7.06, 41.08], [1.56, 2.17, 40.89], [0.69, 0.19, 40.91], [2.83, 0.42, 40.9], [1.69, 0.93, 40.89], [4.47, 7.16, 40.76], [5.54, 0.21, 40.78], [0.38, 4.61, 40.77], [0.64, 4.54, 39.55], [4.4, 7.43, 39.54], [5.35, 0.02, 39.55], [1.27, 5.47, 38.99], [3.29, 7.51, 38.97], [0.53, 8.23, 38.98], [4.66, 0.84, 38.9], [0.29, 3.54, 38.89], [5.45, 7.63, 38.88], [9.5, 1.04, 38.77], [-2.3, 7.63, 38.78], [3.21, 3.33, 38.77], [-3.2, 5.66, 38.73], [5.38, 3.53, 38.73], [8.25, 2.82, 38.73], [-2.55, 6.57, 38.17], [4.27, 3.64, 38.16], [8.7, 1.8, 38.16], [4.2, 4.08, 36.99], [8.37, 1.53, 36.98], [-2.15, 6.42, 36.99], [1.7, 0.94, 36.38], [-3.54, 8.9, 36.4], [2.74, 1.63, 36.39], [0.57, 1.5, 36.37], [7.02, 4.01, 36.57], [4.38, 8.49, 36.63], [-0.86, 8.69, 36.65], [1.59, 4.06, 36.65], [1.77, 8.33, 36.07], [0.58, 6.52, 36.09], [2.74, 6.39, 36.07], [1.7, 7.08, 36.06], [-0.97, 3.97, 36.38], [5.72, 6.31, 36.36], [5.66, 1.74, 36.38], [5.38, 1.86, 35.14], [-0.93, 3.68, 35.13], [6.0, 6.51, 35.13], [5.6, 2.94, 34.58], [-1.97, 3.32, 34.57], [6.84, 5.79, 34.57], [5.4, 7.43, 34.53], [4.89, 0.88, 34.54], [0.16, 3.77, 34.54]], "largest_force_eV_per_A": 0.195}, "notes_on_the_results": {"warnings": ["In the joined cell, through much of the slab of SrN₂O₆, some distances between neighbours have changed by about 0.3 Å beyond any strain, so it may no longer have the structure that is named."]}, "run_times": ["structure search with the learned potential PET-MAD and D3 (288 atoms): 1,768 s on 16 vCPUs (AMD EPYC).", "r²SCAN+rVV10 potentials and edges of a bulk crystal in our DFT code, 2 runs (6 to 36 atoms): 4 to 6 s each on 16 vCPUs (AMD EPYC).", "HSE06 band edges of a bulk crystal in our DFT code (6 atoms): 31 s on 16 vCPUs (Intel Xeon).", "HSE06 band edges of a bulk crystal in our DFT code (36 atoms): 16 s on 60 vCPUs (AMD EPYC).", "r²SCAN+rVV10 relaxation of a slab in our DFT code, 3 runs (108 to 288 atoms): 56 to 1,704 s each on 16 vCPUs (AMD EPYC).", "r²SCAN+rVV10 single point of a slab in our DFT code, 3 runs (108 to 288 atoms): 58 to 345 s each on 16 vCPUs (AMD EPYC, Intel Xeon)."]}